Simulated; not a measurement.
{"formula": "LaYMn4Ge4", "space_group": "P4/mmm", "property": "altermagnetism and spin splitting", "method": {"name": "r²SCAN", "program": "dft", "known_error": "Its classing of a given order agreed with a second analysis for all 137 antiferromagnets in our tests, so it is as sure as the calculated order and structure."}, "notes": ["These values belong to the calculated collinear order, which may well not be the real one, and another order would have others.", "In the calculated order, spins are opposed in all of the Mn–Mn pairs at 2.94 Å and in none at 4.15 Å. The real crystal's pattern can be another.", "The remaining notes are on the crystal's structure and ground state.", "r²SCAN can give a metal moments that are too large, or that the real one lacks, and can choose the wrong order.", "r²SCAN's large moments on Mn made several metals' volumes over 5% too large in our tests."], "values": {"is_altermagnet": false, "largest_spin_moment_within_a_sphere_μB": 3.61, "best_other_order_less_best_altermagnet_meV_per_magnetic_atom": -28}, "structure": {"cell": {"a": 4.155, "c": 10.949}, "sites": [["La", "1a", 0, 0, 0], ["Y", "1d", 0.5, 0.5, 0.5], ["Mn", "4i", 0, 0.5, 0.2572], ["Ge", "2g", 0, 0, 0.386], ["Ge", "2h", 0.5, 0.5, 0.123]], "relaxed_in": "r²SCAN", "starting_structure": "a guess, made by putting other elements into another crystal's structure, and relaxing or resizing it with learned potentials"}, "ground_state": {"method": "r²SCAN", "program": "dft", "energy_above_hull_meV_per_atom": 0, "magnetic_order": "antiferromagnetic"}, "notes_on_the_results": {"notes": ["It isn't an altermagnet, since a translation takes one spin's atoms to the other's, which makes the two spins' bands the same at every k-point. Of the orders that were searched, the best altermagnet lies 28 meV per Mn higher."]}}